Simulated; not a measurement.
{"formula": "CaAu5In2", "space_group": "Immm", "property": "orbital make-up of the electronic states", "method": {"name": "r²SCAN, with Löwdin's projections of the states", "program": "our DFT code", "known_error": "In our tests on 61 crystals, our DFT code and VASP agreed within 0.05 eV on a centre and 1 point on a share nine times in ten, but another choice of orbitals often changes a share by 10 to 60% of itself, and typically moves a centre by 0.1 eV, or by 0.3 for an early metal's d and 0.7 for a metal's p."}, "notes": ["Our DFT code projects the states on free atoms' orbitals, made orthogonal by Löwdin's method, and our own script averages over energy, so counts and shares are approximate.", "A shell's centre is the mean energy of the middle 80% of its filled states, over all its element's atoms, and its marks are the means around their 10% and 90% points. Its count includes its share of the bonds, so a formally empty shell has one too.", "Energies are from the Fermi level, and states are counted down to −12 eV, or −17 for In 5s and In 5p. A shell may have gaps between its marks, so its centre is a mean and needn't be a level. Weight in a distant band can pull a mark far out, and the centre too.", "Densities of states are of both spins, and are converged to about 5%, except beside narrow peaks and in dips. Those at the Fermi level are averaged over about 0.1 eV, so beside a steep edge they take in its tail.", "The rest of the states lies in shells that aren't named, such as most elements' outer s, or in no orbital, as between the atoms. Most metals' empty p shells aren't projected on, so their neighbours' counts and shares take in part of that weight.", "The empty d shell of Ca is projected on for the shares, and not for the counts.", "The d shell of Ca is wide enough to take in part of the neighbours' states, so its weight at the Fermi level can be too high.", "These states are calculated without spin–orbit coupling, which would split Au 5d and In 5p."], "values": {"filled_shells": {"Au 5d": {"electrons_per_atom": 9.7, "centre_eV": -4.65, "lower_mark_eV": -6.1, "upper_mark_eV": -3.2}, "In 5s": {"electrons_per_atom": 1.4, "centre_eV": -5.56, "lower_mark_eV": -8.4, "upper_mark_eV": -1.1}, "In 5p": {"electrons_per_atom": 2.2, "centre_eV": -3.45, "lower_mark_eV": -6.9, "upper_mark_eV": -0.5}}, "states_at_the_fermi_level_per_eV_per_atom": 0.31, "mean_states_per_eV_per_atom_in_ranges_from_the_fermi_level": {"−1.5 to 0 eV": 0.32, "−0.3 to 0 eV": 0.32, "0 to 0.3 eV": 0.33, "0 to 1.5 eV": 0.34}, "shares_at_the_fermi_level_percent": {"In 5p": 31, "Au 5d": 13, "Ca 3d": 10, "In 5s": 10, "the rest": 36}, "states_at_the_fermi_level_per_eV_per_atom_of_its_element": {"Ca 3d": 0.25, "Au 5d": 0.065, "In 5s": 0.13, "In 5p": 0.39}}, "structure": {"cell": {"a": 4.166, "b": 6.61, "c": 12.637}, "sites": [["Ca", "2a", 0, 0, 0], ["Au", "2d", 0.5, 0, 0.5], ["Au", "8l", 0, 0.22, 0.3861], ["In", "4j", 0.5, 0, 0.2699]], "relaxed_in": "r²SCAN", "starting_structure": "a guess, made by putting other elements into a known structure and scaling its cell"}, "ground_state": {"method": "r²SCAN", "program": "our DFT code", "energy_above_hull_meV_per_atom": 58, "magnetic_order": "none"}, "notes_on_the_results": {"notes": ["Within 1.5 eV of the Fermi level the density of states, per eV and atom and averaged over about 0.1 eV, is highest (0.38) at +0.40 eV. Within 1.5 eV of the Fermi level it is lowest (0.29) at −0.95 eV."]}, "run_times": {"this_property": ["Our DFT code, r²SCAN single point with density of states, 2 runs (8 atoms, 9×9×9 k-mesh, 17×17×17 k-mesh for the density of states): 43 to 50 s each on 16 vCPUs (AMD EPYC).", "Of these, the runs added for the analysis of the shells (methods run: r²SCAN) used 11 vCPU-minutes.", "Of these, the runs added for the analysis of the Fermi level (methods run: r²SCAN) used 13 vCPU-minutes.", "A calculation may also rest on runs that weren't added for it."]}}